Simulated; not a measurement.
{"subject": "Segregation of Si to the (11-21)[1-100] symmetric tilt boundary of Ru (hcp)", "series": ["Guests at the (11-21)[1-100] symmetric tilt boundary of Ru (hcp), in which the guest changes", "Si at the grain boundaries of Ru (hcp), in which the boundary changes", "Si at the (11-21)[1-100] symmetric tilt boundary of hcp metals, in which the host changes"], "method": "Plane-wave PAW r²SCAN, at a cutoff of 450 eV, with no spin–orbit coupling, zero-point energy or entropy. The periodic cell has 160 sites and one guest for every 0.84 nm² of the boundary, 9.4 Å from its images. Its size is fixed, and its second boundary, whose atoms are held, is 12.9 Å away. The learned potential PET-MAD proposed forms at the boundary from 58 starts. r²SCAN relaxed 7 of those forms, mostly the likeliest to be lowest. The perfect crystal, in a cell of 96 sites, was searched likewise. The starts had the guest both on sites and in holes, and an atom that it replaces goes to the perfect crystal. A guest beside a vacancy wasn't tried, and a large one may lie lower there. Relaxations ran to 0.015 eV/Å, looser than the program's default, on 5 k-points with a Gaussian smearing of 0.25 eV. Each energy is a single point on 29 k-points, at a smearing of 0.15 eV, with a search for lower electronic states, extrapolated to no smearing. In those the program solves a few k-points and interpolates to the rest, which isn't its default, and the search's trials take a coarser mesh. The other cells' meshes are about as dense. The other methods are such single points on r²SCAN's lowest structures, scaled to their own volume of Ru: PBEsol (360 eV, lengths × 0.9954) and RPBE (360 eV, lengths × 1.0116). Neighbours are an element's atoms up to 1.25 times as far as its nearest. A segregation energy is a form's energy less that of the guest's lowest form in the perfect crystal, so a negative one means that the boundary binds it. Whether the guest would dissolve or precipitate isn't tested.", "known_errors": "In our tests on 14 cases in metals, twice the area moved the lowest segregation energy by 0.04 eV on average (6% of the mean size, and at most 0.20 eV), and the change in the work of separation by 0.05 eV on average (5% of the mean size, and at most 0.39 eV). Harder searches on other potentials found a form over 0.05 eV lower, in the bulk or at the boundary, in none of 40 random cases, and on the faces in 1 of 40.", "lab_check": "This sort missed its lab check, of segregation energies in metals. Differences between guests' enthalpies in one metal were off by 0.43 eV, or 139% of their measured size. The median of three of our higher-energy boundaries stood for a polycrystal. Ours is the lowest site's energy at 0 K, while a measurement is made hot, and averages over many sites.", "clean_boundary": {"method": "r²SCAN", "crystal": "hcp", "disorientation_deg": 35.21, "energy_J_m2": 0.995, "excess_volume_A": 0.05, "work_of_separation_J_m2": 6.13, "roomiest_hole_radius_A": 1.89, "roomiest_hole_radius_in_the_bulk_A": 1.89, "repeat_in_coincidence_cells": 1, "found_by": "A search of 2,897 trials on interatomic potentials, ranked by the learned PET-MAD, varied the grains' slide, the boundary's number of atoms and its repeat, at the crystal's composition. r²SCAN relaxed the lowest candidates, and this is the lowest of those that ended soundly, or the simplest that ties with it."}, "in_the_perfect_crystal": [{"form": "in place of Ru", "r²SCAN": {"site_without_the_guest": {"neighbours": "12 Ru at a mean 2.67 Å", "Voronoi_volume_A3": 13.5}, "guest_to_neighbours_A": {"Ru": [2.64, 2.64, 2.64, 2.64, 2.64, 2.64, 2.71, 2.71, 2.71, 2.71, 2.71, 2.71]}, "guest_Voronoi_volume_A3": 13.5, "largest_move_of_the_host_A": 0.02, "guest_Bader_charge_e": 0.35}}], "at_the_boundary": [{"form": "in place of Ru, 0.7 Å from the plane", "such_places_per_nm2": 9.55, "r²SCAN": {"site_without_the_guest": {"neighbours": "12 Ru at a mean 2.71 Å", "Voronoi_volume_A3": 13.7}, "guest_to_neighbours_A": {"Ru": [2.46, 2.49, 2.53, 2.56, 2.66, 2.67, 2.67, 2.69, 2.7, 2.87, 2.97]}, "guest_Voronoi_volume_A3": 13.4, "largest_move_of_the_host_A": 0.15, "guest_Bader_charge_e": 0.47, "segregation_energy_eV": -0.76}}, {"form": "in place of Ru, on the plane", "such_places_per_nm2": 4.77, "r²SCAN": {"site_without_the_guest": {"neighbours": "12 Ru at a mean 2.70 Å", "Voronoi_volume_A3": 13.7}, "guest_to_neighbours_A": {"Ru": [2.47, 2.47, 2.55, 2.56, 2.61, 2.62, 2.72, 2.72, 2.79, 2.79, 2.96, 2.97]}, "guest_Voronoi_volume_A3": 13.4, "largest_move_of_the_host_A": 0.12, "guest_Bader_charge_e": 0.44, "segregation_energy_eV": -0.72}}, {"form": "in place of Ru, 1.3 Å from the plane (the roomiest site)", "such_places_per_nm2": 9.55, "r²SCAN": {"site_without_the_guest": {"neighbours": "12 Ru at a mean 2.70 Å", "Voronoi_volume_A3": 13.7}, "guest_to_neighbours_A": {"Ru": [2.45, 2.5, 2.5, 2.59, 2.64, 2.65, 2.69, 2.69, 2.71, 2.73, 3.03]}, "guest_Voronoi_volume_A3": 13.4, "largest_move_of_the_host_A": 0.21, "guest_Bader_charge_e": 0.5, "segregation_energy_eV": -0.71}}, {"form": "in place of Ru, 1.9 Å from the plane", "such_places_per_nm2": 9.55, "r²SCAN": {"site_without_the_guest": {"neighbours": "12 Ru at a mean 2.68 Å", "Voronoi_volume_A3": 13.6}, "guest_to_neighbours_A": {"Ru": [2.43, 2.54, 2.56, 2.57, 2.63, 2.66, 2.67, 2.67, 2.69, 2.7]}, "guest_Voronoi_volume_A3": 13.3, "largest_move_of_the_host_A": 0.32, "guest_Bader_charge_e": 0.5, "segregation_energy_eV": -0.43}}, {"form": "in place of Ru, 2.6 Å from the plane (the tightest site)", "such_places_per_nm2": 9.55, "r²SCAN": {"site_without_the_guest": {"neighbours": "12 Ru at a mean 2.67 Å", "Voronoi_volume_A3": 13.4}, "guest_to_neighbours_A": {"Ru": [2.6, 2.62, 2.62, 2.64, 2.64, 2.66, 2.67, 2.68, 2.7, 2.72, 2.73, 2.79]}, "guest_Voronoi_volume_A3": 13.4, "largest_move_of_the_host_A": 0.07, "guest_Bader_charge_e": 0.35, "segregation_energy_eV": -0.16}}, {"form": "in place of Ru, 3.2 Å from the plane", "such_places_per_nm2": 9.55, "r²SCAN": {"site_without_the_guest": {"neighbours": "12 Ru at a mean 2.67 Å", "Voronoi_volume_A3": 13.4}, "guest_to_neighbours_A": {"Ru": [2.6, 2.6, 2.61, 2.62, 2.65, 2.68, 2.69, 2.69, 2.69, 2.7, 2.71, 2.79]}, "guest_Voronoi_volume_A3": 13.4, "largest_move_of_the_host_A": 0.08, "guest_Bader_charge_e": 0.36, "segregation_energy_eV": -0.1}}], "lowest_form": {"segregation_energy_eV": {"r²SCAN": -0.76, "PBEsol": -0.77, "RPBE": -0.71}, "agreement": "The methods agree on the sign. In r²SCAN, PBEsol and RPBE the boundary binds the guest. They span 0.06 eV, or 8% of the largest."}, "cohesion": {"method": "The cell is parted at the weakest cut that was found for the clean boundary (others may be as weak) by 13 Å of vacuum, with a dipole correction, and relaxed. The change in the work of separation is the guest's energy on the faces less that in its lowest form at the boundary (Rice and Wang's measure), so a positive one strengthens it and a negative one embrittles it. This is ideal brittle parting, with no plasticity, and it matters only as far as the guest gathers there. r²SCAN relaxed 3 of the potential's forms on the faces.", "lab_check": "This sort passed its lab check, of the sign of a guest's effect on cohesion in metals. Most of those measurements are loose, and the size of the change is unchecked.", "doubts": ["Some of these results are doubtful; see the notes after them."], "with_the_guest_in_its_lowest_form_on_or_just_under_either_face": {"form": "in place of Ru, 0.2 Å beneath the outermost plane of a face", "r²SCAN": {"site_without_the_guest": {"neighbours": "6 Ru at a mean 2.59 Å"}, "guest_to_neighbours_A": {"Ru": [2.42, 2.46, 2.5, 2.51, 2.55, 2.64]}, "largest_move_of_the_host_A": 0.07, "guest_Bader_charge_e": 0.28, "change_in_work_function_eV": 0.11, "segregation_energy_eV": -1.95}, "change_in_work_of_separation_eV_per_guest": {"r²SCAN": -1.19, "PBEsol": -1.23, "RPBE": -1.06}, "at_this_coverage": {"r²SCAN": {"J_m2": -0.23, "percent_of_the_clean_work": -3.7}}, "agreement": "The methods agree on the sign. In r²SCAN, PBEsol and RPBE it lowers the work of separation of the boundary. They span 0.17 eV, or 14% of the largest."}, "with_the_guest_left_where_that_cut_finds_it": "the same form", "notes_on_the_results": {"doubts": ["In r²SCAN, on the faces, the cell without the guest is magnetic, which may be an artefact."]}}, "structure": {"about": "The lowest form at the boundary, relaxed in r²SCAN, in Å, from the guest outwards. The boundary is normal to z.", "cell": [[9.367, 0.0, 0.0], [-4.684, 8.943, 0.0], [0.0, 0.0, 25.881]], "atoms": "Si 0.00 0.00 0.00; Ru -2.06 -0.03 1.33; Ru 1.35 2.00 -0.59; Ru 1.21 -2.10 0.71; Ru 2.20 -0.44 -1.23; Ru -0.99 1.62 -1.87; Ru -0.16 -0.83 -2.53; Ru -1.00 -2.41 -0.56; Ru -1.10 2.35 0.70; Ru 0.25 -0.42 2.66; Ru -2.53 -0.44 -1.28; Ru 2.58 0.01 1.47; Ru 1.10 2.04 2.06; Ru -1.24 -2.45 2.06; Ru 1.39 1.20 -3.17; Ru 1.36 -2.86 -1.88; Ru -1.26 1.62 3.31; Ru -3.31 2.02 -0.62; Ru -3.47 -2.15 0.71; Ru -0.13 4.02 -1.20; Ru 3.70 1.63 -1.88; Ru 3.71 -2.45 -0.60; Ru 1.09 -2.85 3.32; Ru -2.06 -0.82 3.94; Ru 2.17 -1.24 -3.81; Ru -3.58 2.01 2.04; Ru 4.59 0.01 0.00; Ru -0.95 0.79 -4.47; Ru -0.95 -3.27 -3.15; Ru 3.42 -2.44 2.06; Ru -3.29 1.21 -3.18; Ru -2.52 -1.24 -3.82; Ru 2.63 -0.82 3.96; Ru 1.06 1.20 4.61; Ru 2.17 3.64 -2.52; Ru 2.24 -4.46 0.00; Ru -0.17 3.23 -3.81; Ru 3.43 1.63 3.33; Ru -2.51 3.66 -2.53; Ru -4.43 -0.42 2.65; Ru 4.53 -0.82 -2.50; Ru -2.11 4.04 2.66; Ru -0.16 -1.65 -5.09; Ru 0.28 -1.24 5.24; Ru 0.27 3.65 3.97; Ru -1.29 -3.27 4.61; Ru 3.73 0.79 -4.46; Ru 3.73 -3.27 -3.16; Ru 1.39 0.38 -5.75; Ru 1.39 -3.69 -4.47; Ru -3.62 1.19 4.60; Ru -1.29 0.79 5.90; Ru 2.18 2.82 -5.11; Ru -5.81 2.35 0.74; Ru -2.50 2.82 -5.11; Ru -4.81 4.04 -1.21; Ru -4.47 4.46 1.46; Ru -2.07 3.23 5.25; Ru 3.39 -3.27 4.61; Ru -3.29 0.38 -5.75; Ru 2.62 3.23 5.26; Ru 4.90 -4.47 1.46; Ru -0.16 2.41 -6.38; Ru 3.40 0.79 5.91; Ru 6.04 -2.87 -1.90; Ru -4.41 3.64 3.96; Ru -4.86 3.23 -3.81; Ru 4.52 -1.65 -5.11; Ru 1.06 -3.68 5.91; Ru 2.18 -2.06 -6.38; Ru -2.07 -1.65 6.54; Ru -0.94 -0.03 -7.03; Ru -0.95 -4.09 -5.75; Ru 0.27 2.82 6.55; Ru -2.50 -2.06 -6.39; Ru 5.77 -2.84 3.33; Ru 2.61 -1.65 6.55; Ru 1.06 0.38 7.19; Ru 4.96 -1.24 5.26; Ru 3.74 -0.03 -7.03; Ru 3.73 -4.09 -5.75; Ru -3.63 0.38 7.19; Ru -0.16 -2.47 -7.68; Ru 0.27 -2.06 7.82; Ru 2.18 2.00 -7.68; Ru 6.93 -4.46 -0.01; Ru -2.50 2.00 -7.68; Ru -6.79 4.06 2.67; Ru -4.85 2.42 -6.38; Ru -1.29 -4.09 7.19; Ru -4.41 2.82 6.55; Ru 6.07 -3.69 -4.46; Ru 1.40 4.44 -7.03; Ru -2.07 2.41 7.82; Ru 1.41 -0.44 -8.33; Ru -1.29 -0.03 8.47; Ru 2.61 2.42 7.83; Ru -3.29 4.45 -7.03; Ru 3.40 -4.09 7.19; Ru -3.28 -0.44 -8.33; Ru 5.74 -3.68 5.91; Ru -0.15 1.58 -8.97; Ru 3.39 -0.02 8.47; Ru 4.52 -2.47 -7.68; Ru -0.94 4.04 -8.33; Ru 0.27 2.00 9.12; Ru 4.95 -2.06 7.82; Ru 1.05 4.45 8.47; Ru -2.08 -2.47 9.12; Ru 2.19 -2.89 -8.97; Ru -0.97 -0.86 -9.61; Ru -2.49 -2.89 -8.97; Ru 2.61 -2.47 9.12; Ru 1.04 -0.44 9.77; Ru -3.63 4.45 8.47; Ru -4.84 1.58 -8.97; Ru -4.42 2.00 9.12; Ru 3.72 -0.86 -9.61; Ru 1.38 3.61 -9.61; Ru -3.64 -0.44 9.77; Ru 2.23 1.19 -10.28; Ru -2.45 1.19 -10.28; Ru -1.30 4.03 9.77; Ru -2.08 1.58 10.41; Ru -3.31 3.61 -9.61; Ru -0.11 -3.28 -10.28; Ru 0.26 -2.89 10.41; Ru -5.62 4.04 -8.33; Ru 2.60 1.58 10.41; Ru 1.38 -1.27 -10.88; Ru -1.27 -0.86 11.05; Ru -0.96 3.20 -10.88; Ru -3.30 -1.27 -10.88; Ru -0.08 0.76 -11.50; Ru 3.41 -0.86 11.05; Ru 1.07 3.61 11.05; Ru 4.57 -3.28 -10.28; Ru 0.22 1.19 11.72; Ru 4.94 -2.89 10.41; Ru -5.98 4.03 9.77; Ru -3.61 3.61 11.05; Ru 2.26 -3.71 -11.50; Ru -2.43 -3.71 -11.50; Ru -2.13 -3.28 11.72; Ru -1.12 -1.57 -12.22; Ru 1.07 -1.27 12.32; Ru 2.56 -3.28 11.72; Ru -4.77 0.76 -11.50; Ru -4.47 1.19 11.72; Ru 1.22 2.90 -12.22; Ru -5.64 3.20 -10.88; Ru -1.28 3.20 12.32; Ru 3.57 -1.57 -12.22; Ru -3.62 -1.27 12.32; Ru -3.46 2.90 -12.22; Ru -2.15 0.76 12.94; Ru 2.53 0.76 12.94; Ru 0.19 -3.71 12.94; Ru -5.96 3.20 12.32; Ru 4.87 -3.71 12.94"}, "run_times": ["relaxations with the learned potential PET-MAD, which propose the guest's sites, 3 runs (96 to 160 atoms): 144 to 372 s each on 16 vCPUs (AMD EPYC).", "r²SCAN relaxation, 3 runs (96 to 97 atoms): 79 to 281 s each on 8 vCPUs (AMD EPYC).", "r²SCAN single point, with a search for lower electronic states, in the DFT code, 2 runs (96 atoms): 659 to 755 s each on 8 vCPUs (AMD EPYC).", "PBEsol stresses of the perfect crystal, for its lattice, in the DFT code (2 atoms): 13 s on 16 vCPUs (AMD EPYC).", "PBEsol single point, with a search for lower electronic states, in the DFT code, 2 runs (96 atoms): 295 to 334 s each on 8 vCPUs (AMD EPYC).", "RPBE stresses of the perfect crystal, for its lattice, in the DFT code (2 atoms): 13 s on 16 vCPUs (AMD EPYC).", "RPBE single point, with a search for lower electronic states, in the DFT code, 2 runs (96 atoms): 255 to 441 s each on 8 vCPUs (AMD EPYC).", "r²SCAN relaxation, 10 runs (160 to 161 atoms): 11 to 89 s each on one H200.", "r²SCAN relaxation, 7 runs (160 to 161 atoms): 320 to 476 s each on 16 vCPUs (AMD EPYC).", "r²SCAN single point, with a search for lower electronic states, in the DFT code, 13 runs (160 to 161 atoms): 56 to 265 s each on one H200.", "PBEsol single point, with a search for lower electronic states, in the DFT code, 4 runs (160 atoms): 25 to 104 s each on one H200.", "RPBE single point, with a search for lower electronic states, in the DFT code, 3 runs (160 atoms): 30 to 53 s each on one H200.", "RPBE single point, with a search for lower electronic states, in the DFT code (160 atoms): 30 s on one H100.", "r²SCAN relaxation (160 atoms): 108 s on one H100."]}